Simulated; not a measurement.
{"material": "Fd-3m La₂Hf₂O₇(110) on F-43m TiNiSn(110)", "family": "junctions of semiconductors and insulators", "design": {"substrate": "TiNiSn", "film": "La2Hf2O7", "fit": 1}, "method": "One abrupt interface between two stoichiometric slabs in vacuum, at 0 K, with the film strained to the substrate. Indices are on the axes of each space group's standard setting. Each crystal was relaxed beforehand in r²SCAN+rVV10 in VASP. The learned potential PET-MAD ranked its faces and endings, and with D3 chose the arrangement, and but for magnetic metals and some other magnets set the film's thinning and inner displacements and each slab's far face, which DFT holds as they are. r²SCAN+rVV10 in our DFT code (PAW, 480 eV, dipole correction) relaxed up to 6 Å on each side of the interface, and the same atoms of each slab alone, for up to three pairs of endings. The values are those of the pair with the highest work of separation less the cost of its two cuts, which is the potential's less what the bare slabs gain in DFT. Band edges are those of the unstrained bulk crystals in HSE06, plus any spin–orbit shift from r²SCAN in VASP, lined up by the atoms' potentials in each slab's middle, and followed to the interface along any field there.", "check_against_measurements": {"summary": "The valence offsets were compared with published measurements on 103 pairs, whatever face was measured, and the conduction offsets on 40, many of them derived from measured gaps. They were 0.91 and 0.93 eV off (root mean square). Half of the valence offsets were within 0.38 eV, but 19 missed by over 1 eV, and the worst by 3.9 eV. Sorted afterwards, those with a face that is said to be made neutral by a partly filled plane, or with a warning of a field, did no better than predicting no change, and those with a gap of over 6 eV were about 1.2 eV off. The work and the dipole are unchecked. About a fifth of the library was added after this comparison: most of its magnets, ordered alloys and semimetals, every crystal of over 24 atoms, and those with Pr, Nd or a noble gas.", "properties": {"valence offset": {"bar": "missed, with a mean error in a change of 0.92 eV, against a bar of 0.35 and 1.76 for predicting no change", "least_change_taken_as_resolved": "0.95 eV"}, "conduction offset": {"bar": "missed, with a mean error in a change of 0.70 eV, against a bar of 0.35 and 1.42 for predicting no change", "least_change_taken_as_resolved": "0.95 eV"}}}, "known_limit": "Our DFT code often warns that a k-mesh, which is shifted off Γ, lacks the crystal's symmetry. For 107 bulk crystals with that warning, the HSE06 gaps were within 0.1 eV of VASP's. Its effect on the slabs is untested.", "warnings": ["Nothing tests how far the two crystals would react in time, or whether this interface could be grown. Other faces, endings or oxygen contents can give very different values."], "caution": "Some of these results are doubtful; see the notes after them.", "substrate": {"formula": "TiNiSn", "space_group": "F-43m", "lattice_lengths_A": [5.893, 5.893, 5.893], "face": "(110)", "cells_in_the_ending": 1, "outer_planes_before_relaxing": "TiNiSn, TiNiSn at 2.1 Å", "on_the_relaxed_bare_face": "each element's outermost atom lies at a depth of 0.0 Å for Sn, 0.3 Å for Ti and 0.3 Å for Ni", "hse06_gap_eV": 0.6, "r2scan_rvv10_gap_without_spin_orbit_coupling_eV": 0.54, "spin_orbit_coupling_included": true, "bare_ionisation_energy_eV": 4.87, "bare_electron_affinity_eV": 4.27}, "film": {"formula": "La2Hf2O7", "space_group": "Fd-3m", "lattice_lengths_A": [10.736, 10.736, 10.736], "face": "(110)", "cells_in_the_ending": 1, "outer_planes_before_relaxing": "O₂, LaHf at 0.3 Å, O₂ at 0.7 Å, La₂Hf₂O₆ at 2.2 Å (the cut goes through a plane of O₄, and leaves it partly filled, with O₂)", "on_the_relaxed_bare_face": "each element's outermost atom lies at a depth of 0.0 Å for O, 0.3 Å for La and 0.6 Å for Hf", "note": "The lattice lengths are the unstrained crystal's, and the bare levels the strained film's.", "hse06_gap_eV": 5.9, "r2scan_rvv10_gap_without_spin_orbit_coupling_eV": 4.76, "spin_orbit_coupling_included": true, "bare_ionisation_energy_eV": 6.38, "bare_electron_affinity_eV": 0.48}, "fit": "1 cell of La₂Hf₂O₇(110) on 3 of TiNiSn(110), with [1-10] along [1-1-2], in 73.7 Å² and 209 atoms; the film is strained by −4.9% and −4.9% in the plane and +4.2% along its normal", "values": {"valence_offset_eV": -2.9, "conduction_offset_eV": 2.41, "work_of_separation_J_per_m2": 1.25, "shortest_distance_across_A": 1.84, "interface_dipole_eV": -1.39, "alignment": "straddling (type I), with the lower conduction edge in TiNiSn and the higher valence edge in TiNiSn"}, "standard_errors": {}, "definitions": {"valence_offset_eV": "The film's valence edge less the substrate's.", "conduction_offset_eV": "The film's conduction edge less the substrate's.", "work_of_separation_J_per_m2": "The energy to part the interface into two relaxed slabs, with the film still strained.", "shortest_distance_across_A": "The shortest distance between an atom of the substrate and one of the film.", "interface_dipole_eV": "How far joining raises the film's levels against the substrate's, from where a common vacuum level puts them."}, "search": ["the learned potential PET-MAD, with D3's dispersion, relaxed 32 placings, and has a work of separation of 1.22 J/m² for this one", "TiNiSn ends, before relaxing and in one cell of its face, in TiNiSn, TiNiSn at 2.1 Å", "La₂Hf₂O₇ ends, before relaxing and in one cell of its face, in O₂, LaHf at 0.3 Å, O₂ at 0.7 Å, La₂Hf₂O₆ at 2.2 Å (the cut goes through a plane of O₄, and leaves it partly filled, with O₂)"], "other_endings": [], "bonding": "shortest distance across 1.84 Å (O–Ti, the film's atom first); contacts within 1.17 times their covalent radii and 0.7 Å of both atoms' shortest: O–Ti 2.7 per nm² at 1.84–1.95 Å, O–Ni 1.4 per nm² at 2.15 Å, Hf–Ni 1.4 per nm² at 2.81 Å, Hf–Sn 1.4 per nm² at 3.25 Å, La–Sn 4.1 per nm² at 3.39–3.58 Å, La–Ni 2.7 per nm² at 3.63–3.81 Å, La–Ti 1.4 per nm² at 3.69 Å", "structure": {"cell_A": [[4.167, 5.893, 0.0], [-8.334, 5.893, 0.0], [0.0, 0.0, 57.6]], "symbols": "Ti Ni Sn Ti Ni Sn Ti Ni Sn Ti Ni Sn Ti Ni Sn Ti Ni Sn Ti Ni Sn Ti Ni Sn Ti Ni Sn Ti Ni Sn Ti Ni Sn Ti Ni Sn Ti Ni Sn Ti Ni Sn Ti Ni Sn Ti Ni Sn Ti Ni Sn Ti Ni Sn Ti Ni Sn Ti Ni Sn Ti Ni Sn Ti Ni Sn Ti Ni Sn Ti Ni Sn Ti Ni Sn Ti Ni Sn Ti Ni Sn Ti Ni Sn Ti Ni Sn Ti Ni Sn Ti Ni Sn Ti Ni Sn Ti Ni Sn O O La Hf O O La La Hf Hf O O O O O O O O O O La La Hf Hf O O O O La La Hf Hf O O O O O O O O O O La La Hf Hf O O O O La La Hf Hf O O O O O O O O O O La La Hf Hf O O O O La La Hf Hf O O O O O O O O O O La La Hf Hf O O O O La La Hf Hf O O O O O O O O La Hf O O", "substrate_atoms": 99, "positions_from_the_learned_potential_A": [[-4.17, 5.79, 7.55], [-2.08, 10.25, 7.54], [-4.17, 8.76, 7.27], [-2.08, 8.84, 9.46], [-4.17, 7.36, 9.49], [-2.08, 5.9, 9.53], [-4.17, 5.9, 11.59], [-2.08, 10.31, 11.58], [-4.17, 8.84, 11.56], [-2.08, 8.84, 13.65], [-4.17, 7.37, 13.65], [-2.08, 5.89, 13.65], [-4.17, 5.89, 15.73], [-2.08, 10.31, 15.73], [-4.17, 8.84, 15.73], [-2.08, 8.84, 17.82], [-4.17, 7.37, 17.82], [-2.08, 5.89, 17.82], [-4.17, 5.89, 19.9], [-2.08, 10.31, 19.9], [-4.17, 8.84, 19.9], [-2.08, 8.84, 21.98], [-4.17, 7.37, 21.98], [-2.08, 5.89, 21.98], [-4.18, 5.88, 24.05], [-2.09, 10.3, 24.06], [-4.18, 8.84, 24.07], [-2.01, 8.82, 26.14], [-4.2, 7.31, 26.06], [-2.04, 5.93, 26.07], [-4.22, 5.73, 27.88], [-2.07, 10.19, 28.23], [-4.24, 8.95, 27.95], [-4.17, 11.68, 7.55], [2.08, 4.35, 7.54], [0.0, 2.87, 7.27], [-6.25, 8.84, 9.46], [0.0, 1.46, 9.49], [-6.25, 5.9, 9.53], [0.0, 0.0, 11.59], [2.08, 4.42, 11.58], [-0.0, 2.95, 11.56], [2.08, 2.95, 13.65], [0.0, 1.47, 13.65], [-6.25, 5.89, 13.65], [0.0, 0.0, 15.73], [2.08, 4.42, 15.73], [0.0, 2.95, 15.73], [2.08, 2.95, 17.82], [0.0, 1.47, 17.82], [-6.25, 5.89, 17.82], [0.0, 0.0, 19.9], [2.08, 4.42, 19.9], [0.0, 2.95, 19.9], [2.08, 2.95, 21.98], [0.0, 1.47, 21.98], [-6.25, 5.89, 21.98], [4.15, 5.9, 24.05], [2.08, 4.43, 24.07], [-0.01, 2.94, 24.06], [1.97, 2.96, 26.15], [-0.0, 1.52, 26.22], [-6.37, 5.87, 26.13], [-8.2, 5.87, 28.47], [2.07, 4.41, 28.2], [-0.04, 2.89, 28.51], [0.0, 5.79, 7.55], [-2.08, 4.35, 7.54], [0.0, 8.76, 7.27], [-2.08, 2.94, 9.46], [0.0, 7.36, 9.49], [2.08, 5.9, 9.53], [0.0, 5.9, 11.59], [-2.08, 4.42, 11.58], [-4.17, 2.95, 11.56], [-2.08, 2.95, 13.65], [-0.0, 7.37, 13.65], [2.08, 5.89, 13.65], [0.0, 5.89, 15.73], [-2.08, 4.42, 15.73], [-4.17, 2.95, 15.73], [-2.08, 2.95, 17.82], [-0.0, 7.37, 17.82], [2.08, 5.89, 17.82], [0.0, 5.89, 19.9], [-2.08, 4.42, 19.9], [-4.17, 2.95, 19.9], [-2.08, 2.95, 21.98], [-0.0, 7.37, 21.98], [2.08, 5.89, 21.98], [0.04, 5.89, 24.06], [-2.07, 4.42, 24.04], [-4.15, 2.95, 24.05], [-2.05, 2.97, 26.2], [0.05, 7.35, 26.11], [2.16, 5.91, 26.18], [0.06, 5.77, 28.08], [-2.1, 4.45, 28.14], [0.11, 8.66, 28.32], [-2.69, 10.08, 50.32], [-4.95, 6.89, 50.33], [-2.58, 7.62, 50.16], [-4.99, 4.9, 49.91], [-2.95, 5.2, 49.68], [-0.42, 8.76, 49.68], [-5.91, 7.82, 48.32], [-3.88, 10.67, 48.29], [-1.75, 4.71, 48.11], [0.43, 7.79, 48.11], [-3.5, 8.25, 48.24], [0.4, 1.08, 48.14], [-1.94, 2.74, 48.3], [-0.61, 6.22, 48.74], [-5.52, 5.28, 48.07], [2.16, 4.26, 48.12], [-2.9, 5.34, 46.62], [-0.56, 4.27, 46.46], [1.24, 6.82, 46.46], [-0.55, 8.67, 46.62], [-0.6, 1.79, 46.22], [-2.89, 7.82, 46.08], [-4.85, 4.79, 46.14], [1.43, 4.78, 46.25], [-2.58, 10.2, 45.79], [3.34, 5.23, 45.79], [1.64, 2.82, 45.79], [-5.02, 6.74, 45.77], [0.37, 7.73, 44.19], [-1.71, 4.78, 44.19], [-3.8, 10.68, 44.19], [-5.88, 7.73, 44.19], [-1.65, 2.53, 44.19], [-1.77, 7.04, 44.19], [-4.1, 8.69, 44.19], [-7.65, 6.77, 44.19], [0.78, 5.23, 44.19], [-4.2, 4.33, 44.19], [3.35, 5.26, 42.56], [-2.6, 10.21, 42.56], [-5.04, 6.77, 42.56], [1.62, 2.8, 42.56], [-2.75, 7.73, 42.21], [-0.67, 1.84, 42.21], [1.41, 4.78, 42.21], [-4.83, 4.78, 42.21], [-0.52, 4.31, 41.87], [-2.9, 5.26, 41.87], [-0.47, 8.7, 41.87], [1.21, 6.77, 41.87], [-5.88, 7.73, 40.23], [-3.79, 10.68, 40.23], [-1.71, 4.78, 40.23], [0.37, 7.73, 40.23], [-3.74, 8.43, 40.24], [0.32, 1.14, 40.24], [-2.02, 2.79, 40.23], [-1.4, 6.77, 40.24], [-5.47, 5.23, 40.24], [2.05, 4.33, 40.23], [-2.9, 5.26, 38.6], [-0.52, 4.31, 38.6], [1.21, 6.77, 38.6], [-0.47, 8.69, 38.6], [-0.67, 1.84, 38.26], [-2.75, 7.73, 38.26], [-4.84, 4.78, 38.25], [1.42, 4.78, 38.26], [-2.6, 10.2, 37.91], [3.35, 5.26, 37.91], [1.62, 2.8, 37.91], [-5.04, 6.77, 37.91], [0.36, 7.68, 36.25], [-1.68, 4.78, 36.32], [-3.8, 10.7, 36.3], [-5.9, 7.75, 36.33], [-1.65, 2.53, 36.24], [-1.86, 7.05, 36.17], [-4.11, 8.72, 36.27], [-7.67, 6.79, 36.29], [0.79, 5.22, 36.28], [-4.18, 4.28, 36.24], [3.38, 5.26, 34.64], [-2.62, 10.2, 34.58], [-4.97, 6.61, 34.93], [1.66, 2.84, 34.75], [-3.06, 7.81, 34.28], [-0.5, 1.81, 34.27], [1.47, 4.74, 34.22], [-4.85, 4.76, 34.31], [-0.52, 4.26, 34.02], [-2.9, 5.32, 33.79], [-0.58, 8.58, 34.0], [1.27, 6.79, 34.03], [-6.18, 8.12, 31.23], [-3.85, 10.77, 32.37], [-1.67, 4.66, 32.39], [0.42, 7.74, 32.49], [-3.81, 8.36, 31.94], [0.46, 1.24, 32.25], [-2.01, 2.72, 32.15], [-0.58, 6.2, 31.67], [-5.54, 5.55, 32.38], [2.13, 4.29, 32.33], [-3.01, 5.21, 30.99], [-0.86, 8.9, 31.35], [-2.36, 7.4, 30.33], [-4.94, 4.86, 30.64], [-6.97, 5.34, 29.89], [-4.54, 6.65, 29.47]], "relaxed_positions_A": [[-4.17, 5.79, 7.55], [-2.08, 10.25, 7.54], [-4.17, 8.76, 7.27], [-2.08, 8.84, 9.46], [-4.17, 7.36, 9.49], [-2.08, 5.9, 9.53], [-4.17, 5.9, 11.59], [-2.08, 10.31, 11.58], [-4.17, 8.84, 11.56], [-2.08, 8.84, 13.65], [-4.17, 7.37, 13.65], [-2.08, 5.89, 13.65], [-4.17, 5.89, 15.73], [-2.08, 10.31, 15.73], [-4.17, 8.84, 15.73], [-2.08, 8.84, 17.82], [-4.17, 7.37, 17.82], [-2.08, 5.89, 17.82], [-4.17, 5.89, 19.9], [-2.08, 10.31, 19.9], [-4.17, 8.84, 19.9], [-2.08, 8.84, 21.98], [-4.17, 7.37, 21.98], [-2.08, 5.89, 21.98], [-4.18, 5.88, 24.06], [-2.08, 10.3, 24.06], [-4.17, 8.85, 24.07], [-2.03, 8.82, 26.16], [-4.19, 7.32, 26.09], [-2.03, 5.93, 26.11], [-4.23, 5.73, 27.88], [-2.07, 10.2, 28.2], [-4.25, 8.96, 28.0], [-4.17, 11.68, 7.55], [2.08, 4.35, 7.54], [0.0, 2.87, 7.27], [-6.25, 8.84, 9.46], [0.0, 1.46, 9.49], [-6.25, 5.9, 9.53], [0.0, 0.0, 11.59], [2.08, 4.42, 11.58], [-0.0, 2.95, 11.56], [2.08, 2.95, 13.65], [0.0, 1.47, 13.65], [-6.25, 5.89, 13.65], [0.0, 0.0, 15.73], [2.08, 4.42, 15.73], [0.0, 2.95, 15.73], [2.08, 2.95, 17.82], [0.0, 1.47, 17.82], [-6.25, 5.89, 17.82], [0.0, 0.0, 19.9], [2.08, 4.42, 19.9], [0.0, 2.95, 19.9], [2.08, 2.95, 21.98], [0.0, 1.47, 21.98], [-6.25, 5.89, 21.98], [4.15, 5.9, 24.05], [2.08, 4.43, 24.06], [-0.01, 2.94, 24.06], [2.0, 2.96, 26.15], [0.0, 1.54, 26.19], [-6.37, 5.88, 26.12], [-8.22, 5.89, 28.49], [2.12, 4.51, 28.23], [0.03, 2.91, 28.45], [0.0, 5.79, 7.55], [-2.08, 4.35, 7.54], [0.0, 8.76, 7.27], [-2.08, 2.94, 9.46], [0.0, 7.36, 9.49], [2.08, 5.9, 9.53], [0.0, 5.9, 11.59], [-2.08, 4.42, 11.58], [-4.17, 2.95, 11.56], [-2.08, 2.95, 13.65], [0.0, 7.37, 13.65], [2.08, 5.89, 13.65], [0.0, 5.89, 15.73], [-2.08, 4.42, 15.73], [-4.17, 2.95, 15.73], [-2.08, 2.95, 17.82], [0.0, 7.37, 17.82], [2.08, 5.89, 17.82], [0.0, 5.89, 19.9], [-2.08, 4.42, 19.9], [-4.17, 2.95, 19.9], [-2.08, 2.95, 21.98], [0.0, 7.37, 21.98], [2.08, 5.89, 21.98], [0.03, 5.88, 24.07], [-2.07, 4.43, 24.07], [-4.14, 2.94, 24.06], [-2.04, 2.99, 26.21], [0.06, 7.34, 26.12], [2.18, 5.91, 26.16], [0.13, 5.79, 28.11], [-2.08, 4.45, 28.19], [0.1, 8.65, 28.31], [-2.73, 10.08, 50.34], [-4.98, 6.89, 50.36], [-2.61, 7.61, 50.19], [-5.03, 4.9, 49.93], [-2.98, 5.19, 49.7], [-0.46, 8.76, 49.7], [-5.95, 7.82, 48.35], [-3.92, 10.67, 48.32], [-1.78, 4.71, 48.14], [0.4, 7.79, 48.14], [-3.54, 8.25, 48.26], [0.37, 1.08, 48.17], [-1.97, 2.74, 48.33], [-0.65, 6.22, 48.77], [-5.56, 5.28, 48.1], [2.12, 4.26, 48.14], [-2.94, 5.34, 46.65], [-0.59, 4.27, 46.49], [1.21, 6.81, 46.49], [-0.59, 8.67, 46.65], [-0.64, 1.79, 46.24], [-2.92, 7.82, 46.11], [-4.88, 4.79, 46.17], [1.39, 4.77, 46.28], [-2.62, 10.2, 45.81], [3.3, 5.23, 45.81], [1.6, 2.82, 45.81], [-5.06, 6.74, 45.8], [0.34, 7.72, 44.22], [-1.75, 4.78, 44.22], [-3.83, 10.67, 44.22], [-5.91, 7.73, 44.21], [-1.69, 2.53, 44.22], [-1.8, 7.03, 44.22], [-4.14, 8.68, 44.22], [-7.69, 6.77, 44.22], [0.74, 5.23, 44.22], [-4.23, 4.33, 44.22], [3.31, 5.25, 42.58], [-2.64, 10.2, 42.58], [-5.07, 6.76, 42.58], [1.58, 2.8, 42.58], [-2.79, 7.73, 42.24], [-0.71, 1.83, 42.24], [1.38, 4.78, 42.24], [-4.87, 4.78, 42.24], [-0.56, 4.31, 41.89], [-2.93, 5.26, 41.9], [-0.5, 8.69, 41.89], [1.18, 6.76, 41.89], [-5.91, 7.72, 40.26], [-3.83, 10.67, 40.26], [-1.75, 4.78, 40.26], [0.34, 7.73, 40.26], [-3.77, 8.42, 40.26], [0.28, 1.14, 40.26], [-2.06, 2.79, 40.26], [-1.44, 6.77, 40.26], [-5.51, 5.23, 40.26], [2.02, 4.33, 40.26], [-2.94, 5.25, 38.63], [-0.55, 4.31, 38.63], [1.18, 6.76, 38.63], [-0.5, 8.69, 38.62], [-0.7, 1.83, 38.28], [-2.79, 7.73, 38.28], [-4.87, 4.78, 38.28], [1.38, 4.78, 38.28], [-2.64, 10.2, 37.94], [3.32, 5.26, 37.94], [1.58, 2.8, 37.94], [-5.07, 6.76, 37.94], [0.33, 7.69, 36.27], [-1.72, 4.78, 36.32], [-3.83, 10.7, 36.31], [-5.93, 7.74, 36.35], [-1.68, 2.52, 36.27], [-1.89, 7.06, 36.19], [-4.16, 8.72, 36.3], [-7.7, 6.78, 36.32], [0.75, 5.23, 36.31], [-4.22, 4.29, 36.26], [3.34, 5.26, 34.65], [-2.66, 10.2, 34.61], [-5.01, 6.62, 34.95], [1.61, 2.84, 34.79], [-3.09, 7.82, 34.3], [-0.54, 1.8, 34.29], [1.44, 4.73, 34.25], [-4.91, 4.77, 34.31], [-0.56, 4.26, 34.05], [-2.95, 5.33, 33.79], [-0.61, 8.58, 33.99], [1.24, 6.78, 34.06], [-6.2, 8.07, 31.25], [-3.93, 10.76, 32.25], [-1.7, 4.65, 32.42], [0.39, 7.73, 32.51], [-3.82, 8.33, 31.95], [0.44, 1.22, 32.29], [-2.04, 2.72, 32.2], [-0.62, 6.19, 31.71], [-5.56, 5.51, 32.38], [2.08, 4.26, 32.36], [-3.0, 5.14, 30.94], [-0.87, 8.88, 31.33], [-2.36, 7.37, 30.33], [-4.96, 4.84, 30.65], [-6.98, 5.37, 29.9], [-4.56, 6.61, 29.47]], "largest_force_eV_per_A": 0.068}, "notes_on_the_results": {"warnings": ["Alone, the slab of TiNiSn has states deep in its gap, as a face that isn't fully reconstructed does. Its bare levels, the dipole and the work may therefore be far from a real surface's, and so may the line-up where the crystals hardly bond.", "In the slab of La₂Hf₂O₇, the elements' potentials have shifted from the bulk's by amounts that differ by 0.58 eV, and their mean places its edges.", "La₂Hf₂O₇'s bare levels, and so the dipole, are those of its partly filled plane, and may be far from a real surface's. So may the line-up, where the crystals hardly bond."]}, "run_times": ["structure search with the learned potential PET-MAD and D3 (209 atoms): 771 s on 16 vCPUs (AMD EPYC).", "r²SCAN+rVV10 potentials and edges of a bulk crystal in our DFT code, 2 runs (3 to 22 atoms): 7 to 9 s each on 16 vCPUs (AMD EPYC).", "HSE06 band edges of a bulk crystal in our DFT code (3 atoms): 9 s on 16 vCPUs (Intel Xeon).", "HSE06 band edges of a bulk crystal in our DFT code (22 atoms): 20 s on 60 vCPUs (AMD EPYC).", "r²SCAN+rVV10 relaxation of a slab in our DFT code, 3 runs (99 to 209 atoms): 183 to 1,002 s each on 16 vCPUs (Intel Xeon).", "r²SCAN+rVV10 single point of a slab in our DFT code, 3 runs (99 to 209 atoms): 83 to 510 s each on 16 vCPUs (Intel Xeon)."]}